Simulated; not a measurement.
{"film": "amorphous In–Ga oxide (In:Ga = 1:5)", "defect": "an added O₂ molecule", "series": "O₂ molecules in amorphous In–Ga oxide (In:Ga = 1:5), from site to site", "method": "Plane-wave PAW DFT in our DFT code, at the one k-point (¼, ¼, ¼) and at the film's own fixed lattice. r²SCAN found the structures, with the middle of a smooth cutoff at 330 eV in the searches and then at 540 eV. HSE06, DD-PBE0 and HISS are single points at those structures, at 510 eV. DD-PBE0 has 1/ε∞ = 0.298 of exact exchange, by the film's calculated ε∞, and HISS is a double range-separated hybrid. An even number of electrons was relaxed without spin, and then tested for a lower magnetic state in r²SCAN, but not in the hybrids. \"HSE06, relaxed\" is no single point, but has each structure converged again in HSE06. At each charge DFT relaxed starting structures about the site. Where a first round of those gave a form of the wanted sort, with an even number of electrons, a learned potential proposed more. The lowest form of that sort was taken, which needn't be the lowest in the cell. Where hops were searched, it then settled, step by step, into any lower minimum that it reaches with its charge kept, either over less than 0.2 eV or, if that minimum is no hop away, by a way no higher than its lowest hop. The film wasn't annealed about it. The two added O stay bonded: as a molecule at 0, a superoxide at −1 and a peroxide at −2. Unlike other even forms, the molecule was relaxed with spin, as a triplet, and has to keep at least 1.4 of its spin of 2 on its own atoms. Two separate added O may lie lower, and so may the charge −4, as two oxide ions. The first starts lay within about 3.5 Å of the chosen O, and were followed wherever they relaxed to. No dispersion correction was added, which would lower a molecule's energy in the film. Its turning and rattling are treated as harmonic vibrations, which is crude in a wide void. A hop moves the defect by over 1.5 Å, or changes which anions are bonded to each other. It keeps its charge all the way, and in r²SCAN has a barrier back of at least 0.15 eV. Ways on which the charge leaves for a band weren't aimed at, and don't count. A hop may only cross the void that it's in, and leaving that can take several times as much, so the lowest doesn't show how mobile it is. It starts beside its cell's widest void, so the barriers to leaving that are probably higher than those between narrower places. Only the triplet's moves to other voids were aimed at, and at most sites only to those in which the molecule has at least 1.6 of its spin. That shuts out narrow voids, and any where it shares its spin with the film's O. A way counts if it keeps 1.4 at every minimum, though it may have less at a saddle. Splitting, or bonding to the film's O as a singlet, may be easier. A hop's barrier is r²SCAN's highest saddle over the start, with no zero-point energy or correction for images. Where it has several, those within 0.1 eV of that one were tested too, and some lower ones, as where its prefactor is large. Its rate adds the waiting time over any of them that lengthens the wait by a quarter or more in some method. An untested one may still be the slowest. A rate is along that one way, and counts no time in any minimum but the start. A hop's end may fall further. A single hop may be undone, so these aren't the activation energies of diffusion. Climbing-image nudged elastic bands (NEBs) ran towards the likeliest neighbouring minima. A saddle was sought at each hump, and any that converged was relaxed down both sides, until saddles, or NEBs with no hump, joined the two ends, or a few rounds had run. The lowest hops found are given, with each sort of end in turn. Rates are from harmonic transition-state theory with quantum modes and no thermal expansion, times Skodje and Truhlar's tunnelling factor for a parabolic barrier. A prefactor is one saddle's rate divided by exp(−barrier/kT), so it includes the zero-point energy, which the barrier leaves out. Every method's rate has r²SCAN's prefactor, in which any other mode within 15 cm⁻¹ of zero counts as 15. The modes are the whole cell's, at the lower cutoff. Structures and charges are r²SCAN's. A way that was still unjoined after a few rounds of NEBs was dropped, unless those put it under every joined hop, in which case more were run. In, Ga and Zn count as bonded to O, F or N within 2.65, 2.35 and 2.5 Å, and to Cl within 0.35 more. Two anions are bonded within 2.1 Å, or 2.3 with Cl. A metal's count of O leaves out an added O₂. Its bond to O is broken or made if it passes that length by 0.15 Å on both sides.", "film's_making": "The film is modelled by 8 cubic, periodic and stoichiometric cells of 180 atoms, with no surface and no hydrogen of their own. A learned potential cooled each from a melt, at 10 K/ps from 1,900 to 700 K, at no pressure. r²SCAN relaxed the cells to zero pressure, though a cube keeps a shear stress of about 1 GPa, and aged them: it put a vacancy (neutral, and +2) or a proton at each O, or a hydride beside each metal atom, relaxed, undid that and relaxed again, and kept any form that was over 0.04 eV lower with no O–O or metal–metal bond. A wider search can still find lower ones. A sputtered or ALD film isn't made so, and its structure may differ.", "known_errors": "At 14 sites of seven such defects in two compositions, r²SCAN's search was repeated with about twice the starts and paths. Two, of F and Cl in an O's place, found lower starts and hadn't ended. Of the others' 14 lowest barriers, eight stayed within 0.05 eV, and six fell, by 3 to 23%, so a lower hop is often missed. Converged again in cells four times as large, in r²SCAN at the lower cutoff, 13 barriers moved by 0.06 eV (root mean square; 4% of their mean), and one of them by about 20%. Another, which moves 26 atoms, didn't converge there. At the same structures, 94 r²SCAN barriers, none of them O₂'s, differed in VASP by 0.05 eV (root mean square; 4% of their mean), and the oxide ion's by 9%. Against the RPA at the same structures, 131 barriers of F, Cl, N₂ and the oxide ion differed by 8% in r²SCAN, 4% in HSE06, 5% in DD-PBE0 and 14% in HISS (root mean squares, over their mean of 1.3 eV). These defects' prefactors weren't tested, and nor was the harmonic approximation.", "lab_check": "We know of no measured barrier or rate that is surely this defect's, so these values are unchecked.", "cell": {"atoms": "In12 Ga60 O108", "side_Å": 12.97, "film's_density_g/cm³": 5.5}, "site": "cell 1, site 157, an O that was chosen beside its cell's widest void", "charges": [{"charge": "0", "start": {"it_is": "a triplet O₂ molecule", "bonds": ["O–O at 1.216 Å"], "its_anions": [{"atom": "O", "its_metals_(and_how_many_O_each_has)": "none", "Bader_charge_e": -0.07, "spin": 0.89}, {"atom": "O", "its_metals_(and_how_many_O_each_has)": "Ga at 2.34 Å (5 O)", "Bader_charge_e": -0.12, "spin": 0.83}]}, "other_charges'_lowest_forms,_with_electrons_at_the_conduction_edge": {"−1": {"away_Å": 0.5, "over_this_start,_with_that_move_but_no_barrier_eV": {"r²SCAN": -1.09, "HSE06": -1.44, "DD-PBE0": -1.96, "HISS": -1.96, "HSE06, relaxed": -1.44}}, "−2": {"away_Å": 0.7, "over_this_start,_with_that_move_but_no_barrier_eV": {"r²SCAN": -1.62, "HSE06": -2.14, "DD-PBE0": -3.14, "HISS": -3.03, "HSE06, relaxed": -2.17}}}, "search": "12 relaxations at neighbouring places, 7 NEBs and 12 saddles, some of which may be the same", "hops": [{"hop": "O₂ moves to another place", "its_move_Å": 3.85, "saddles_on_the_way": 2, "film's_change": {"furthest_move": "O by 4.00 Å", "move_over_0.5_Å": "4 O", "bonds_broken": "1 Ga–O", "bonds_made": "1 In–O and 1 Ga–O"}, "saddle": {"its_unstable_mode_moves_most": "O", "bonds": ["O–O at 1.218 Å"], "its_anions": [{"atom": "O", "its_metals_(and_how_many_O_each_has)": "none", "Bader_charge_e": -0.09, "spin": 0.86}, {"atom": "O", "its_metals_(and_how_many_O_each_has)": "none", "Bader_charge_e": -0.1, "spin": 0.87}], "atoms_within_3.5_Å_of_the_moving_O_xyz": "O 0.00 0.00 0.00; O 0.94 -0.29 -0.72; O -2.27 0.42 -0.94; O 1.65 1.64 0.90; O 0.79 -1.38 1.94; Ga -1.24 2.04 -0.82; O -1.50 -2.08 -0.13; Ga 0.20 -2.50 0.57; O 0.40 1.94 -1.69; Ga 1.72 0.19 2.24; Ga 2.23 1.92 -0.82; O 1.01 -2.71 -1.06; Ga -3.02 -0.95 0.26; In -1.01 -2.28 -2.13", "imaginary_wavenumber_cm⁻¹": 98}, "end": {"it_is": "a triplet O₂ molecule", "bonds": ["O–O at 1.225 Å"], "its_anions": [{"atom": "O", "its_metals_(and_how_many_O_each_has)": "none", "Bader_charge_e": -0.06, "spin": 0.92}, {"atom": "O", "its_metals_(and_how_many_O_each_has)": "none", "Bader_charge_e": -0.13, "spin": 0.81}]}, "end_over_the_start_eV": {"r²SCAN": 0.72, "HSE06": 0.76, "DD-PBE0": 0.78, "HISS": 0.84, "HSE06, relaxed": 0.77}, "barrier_eV": {"r²SCAN": 1.13, "HSE06": 1.12, "DD-PBE0": 1.13, "HISS": 1.18, "HSE06, relaxed": 1.14}, "barrier's_range_across_methods": {"eV": 0.06, "percent_of_their_mean": 5}, "zero-point_change_eV": 0.0, "rates": {"100 °C": {"prefactor_THz": 6.5, "log10_of_the_rate_per_second": {"r²SCAN": -2.4, "HSE06": -2.3, "DD-PBE0": -2.5, "HISS": -3.1, "HSE06, relaxed": -2.6}, "range_in_decades": 0.8}, "250 °C": {"prefactor_THz": 6.7, "log10_of_the_rate_per_second": {"r²SCAN": 2.0, "HSE06": 2.0, "DD-PBE0": 1.9, "HISS": 1.5, "HSE06, relaxed": 1.8}, "range_in_decades": 0.6}, "400 °C": {"prefactor_THz": 6.8, "log10_of_the_rate_per_second": {"r²SCAN": 4.4, "HSE06": 4.4, "DD-PBE0": 4.4, "HISS": 4.0, "HSE06, relaxed": 4.3}, "range_in_decades": 0.4}}}], "barriers_of_the_other_hops_that_were_found,_in_r²SCAN_at_the_lower_cutoff_eV": [2.33], "notes": ["In r²SCAN, HSE06, DD-PBE0, HISS and relaxed HSE06, another charge's lowest form lies under the top of every hop that was found, so it may sooner change its charge in a film that has free electrons. Doing so in place may take more."]}], "note_on_the_runs": "A run of rough relaxations has up to four, with the time of all and the steps of the longest.", "run_times": ["rough r²SCAN relaxations of a search, in our DFT code, 3 runs (182 atoms): 939 to 2,274 s each on 8 vCPUs (AMD EPYC, Intel Xeon).", "rough r²SCAN bands, with their saddles and descents, in our DFT code, 7 runs (182 atoms): 1,016 to 8,719 s each on 8 vCPUs (AMD EPYC, AMD EPYC 9755, Intel Xeon).", "r²SCAN saddle search and single point, in our DFT code (182 atoms): 618 s on 16 vCPUs (AMD EPYC).", "single points in HSE06, DD-PBE0, HISS, with the search for lower states, in our DFT code, 2 runs (182 atoms): 209 to 265 s each on one H100.", "HSE06 saddle search and single point, in our DFT code (182 atoms): 107 s on one H100.", "r²SCAN relaxation and single point, in our DFT code (182 atoms): 800 s on 16 vCPUs (Intel Xeon).", "HSE06 relaxation and single point, in our DFT code (182 atoms): 102 s on one H100.", "the whole cell's rough r²SCAN force constants, by finite differences, in our DFT code, 2 runs (182 atoms): 345 to 383 s each on one H100."]}